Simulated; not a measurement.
{"formula": "Pt6Ge5", "space_group": "P2_1/m", "property": "Bader charges", "method": {"name": "r²SCAN, with Bader's analysis of the density", "program": "our DFT code", "known_error": "In our tests on over 100 crystals, our DFT code's and VASP's mean charges of an element differed by 0.01 e in the median, and by about 0.3 e at most, in perchlorates, where our DFT code's match a calculation with all the electrons."}, "notes": ["Sites are numbered by element in the order of the structure's list, and are given only where an element's atoms differ by 0.05 e or more.", "A Bader charge is not an oxidation state: in a salt it's usually smaller, and in an alloy it also counts how the atoms share the space.", "Our own script averages the atoms' charges, and gives any maximum of the density on a bond between two like atoms of a non-metal or metalloid to those atoms.", "Electrons between the atoms, as in an electride, count as an atom's unless the density has a maximum there.", "The values leave out spin–orbit coupling."], "values": {"mean_charges_e": {"Pt": -0.58, "Ge": 0.69}, "charges_of_unlike_sites_e": {"Pt1": -0.55, "Pt2": -0.59, "Pt3": -0.53, "Pt4": -0.61, "Pt5": -0.68, "Pt6": -0.52, "Ge1": 0.74, "Ge2": 0.71, "Ge3": 0.67, "Ge4": 0.7, "Ge5": 0.66}, "mean_basin_volumes_Å3": {"Pt": 19.3, "Ge": 13.3}}, "structure": {"cell": {"a": 6.311, "b": 3.662, "c": 15.807, "beta": 93.79}, "sites": [["Pt", "2e", 0.0078, 0.25, 0.2795], ["Pt", "2e", 0.1954, 0.25, 0.9985], ["Pt", "2e", 0.2816, 0.25, 0.8223], ["Pt", "2e", 0.3502, 0.25, 0.1751], ["Pt", "2e", 0.5264, 0.25, 0.5746], ["Pt", "2e", 0.8443, 0.25, 0.4461], ["Ge", "2e", 0.2214, 0.25, 0.431], ["Ge", "2e", 0.2305, 0.25, 0.6661], ["Ge", "2e", 0.5721, 0.25, 0.9342], ["Ge", "2e", 0.6923, 0.25, 0.7213], ["Ge", "2e", 0.9426, 0.25, 0.1178]], "relaxed_in": "r²SCAN", "starting_structure": "a guess, made by putting other elements into another crystal's structure, and relaxing or resizing it with learned potentials"}, "ground_state": {"method": "r²SCAN", "program": "our DFT code", "energy_above_hull_meV_per_atom": 5, "magnetic_order": "none"}, "run_times": {"this_property": ["Our DFT code, r²SCAN single point with Bader charges (22 atoms, 256 k-points): 59 s on 16 vCPUs (AMD EPYC)."]}}